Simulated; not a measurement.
{"formula": "CuZnCr4Te8", "space_group": "F-43m", "property": "magnetic ground state among collinear orders", "method": {"name": "r²SCAN+rVV10", "program": "dft", "known_error": "On metals of V to Ni other than oxides and halides in our tests, it told rightly whether a magnet has a net moment or is an antiferromagnet in 82 of 96, made strong magnets' net moments 14% too large on average, and gave moments to 13 of 22 that have no magnetic order. Its competing phases and elements may have used any of our builds. Put on one zero, their energies agreed within 0.13 meV per atom in nine of ten, but about one magnetic run in fifty ended in another state."}, "notes": ["The moments are spins alone, and a site's is that within a sphere whose radius is about 0.4 of its atom's shortest bond.", "A label such as Te1 counts that element's sites, in the structure's order.", "The values with spin–orbit coupling rest on a further run, with no atom moved and the spins started along c. All the others leave it out.", "The polarisation is averaged over about 0.1 eV.", "Moments that are too large can reverse the polarisation's sign, as they do in iron.", "In our tests, without rVV10, r²SCAN made most magnetic metals' net moments too large, a few by over half. A weak moment can be several times too large, and even a large one may not be real."], "caution": "Some of these results are doubtful; see the notes after them.", "structure": {"cell": {"a": 11.242}, "sites": [["Cu", "4a", 0, 0, 0], ["Zn", "4c", 0.25, 0.25, 0.25], ["Cr", "16e", 0.6267, 0.6267, 0.6267], ["Te", "16e", 0.384, 0.384, 0.384], ["Te", "16e", 0.8686, 0.8686, 0.8686]], "relaxed_in": "r²SCAN+rVV10", "starting_structure": "a guess, made by putting other elements into another crystal's structure, and relaxing or resizing it with learned potentials"}, "values": {"magnetic_order": "ferromagnetic", "kind_of_order_is_decided_in_this_method": true, "net_moment_μB_per_formula_unit": 11.51, "magnetisation_T": 0.38, "site_moments_μB": {"Cu": -0.09, "Cr": 3.1, "Te1": -0.13, "Te2": -0.14}, "spin_polarisation_at_fermi_level_percent": 42, "with_spin_orbit": {"sizes_of_spin_moments_μB": {"Cr": 3.11}, "net_spin_moment_μB_per_formula_unit": 11.72}, "without_it_on_the_same_k_points": {"sizes_of_spin_moments_μB": {"Cr": 3.1}, "net_spin_moment_μB_per_formula_unit": 11.59}, "list_of_orders": [{"order": "parallel spins", "energy_meV_per_magnetic_atom": 0}, {"order": "spins opposed in none of the Cr–Cr pairs at 3.92 Å, half at 4.03 Å and half at 6.88 Å", "energy_meV_per_magnetic_atom": 18.0}, {"order": "spins opposed in none of the Cr–Cr pairs at 3.92 Å, 2/3 at 4.03 Å and 2/3 at 6.88 Å", "energy_meV_per_magnetic_atom": 24}, {"order": "spins opposed in 2/3 of the Cr–Cr pairs at 3.92 Å, none at 4.03 Å and 2/3 at 6.88 Å", "energy_meV_per_magnetic_atom": 33}]}, "ground_state": {"method": "r²SCAN+rVV10", "program": "dft", "energy_above_hull_meV_per_atom": 1}, "notes_on_the_results": {"notes": ["By their coarse meshes of k-points, the list's energies can be several meV off.", "This is the lowest state found from six collinear starts. The list's distances and energies, per Cr, are from rougher runs with fewer k-points, on the structure relaxed from parallel spins. With the two compared states relaxed and with the full k-points, the best other state lies 14.6 meV per Cr higher. The list leaves out further states, from +59 up."]}}